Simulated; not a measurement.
{"formula": "Sc2Cu4Be3", "space_group": "Fmmm", "property": "plasma frequency and Fermi velocity", "method": {"name": "r²SCAN", "program": "The DFT code and BoltzTraP2 26.3.1", "known_error": "In our tests on 28 metals, its plasma frequencies missed the measured ones by 13% in the median and were mostly too high, most of all in the magnets Fe and FeSn, at 1.7 and 2.6 times the measured."}, "notes": ["BoltzTraP2 interpolated the bands from 5751 irreducible k-points. The sums over the Fermi surface are at 300 K, without spin–orbit coupling. The plasma frequency is Drude's, unscreened. All electrons are taken to have one mean free path λ, which isn't calculated. Correlations that make electrons heavier are left out."], "values": {"plasma_frequency_eV": 4.65, "rms_fermi_velocity_1e5_m_per_s": 4.53, "resistivity_times_mean_free_path_1e-16_ohm_m2": 11.2, "lowest_plasma_frequency_eV": 4.43, "highest_plasma_frequency_eV": 4.83, "resistivity_times_mean_free_path_along_best_axis_1e-16_ohm_m2": 10.2, "resistivity_times_mean_free_path_along_worst_axis_1e-16_ohm_m2": 13.6}, "structure": {"cell": {"a": 4.607, "b": 8.196, "c": 11.934}, "sites": [["Sc", "8i", 0, 0, 0.3651], ["Cu", "16m", 0, 0.1677, 0.1638], ["Be", "4a", 0, 0, 0], ["Be", "8e", 0.25, 0.25, 0]], "relaxed_in": "r²SCAN", "starting_structure": "a guess, made by putting other elements into another crystal's structure, and relaxing or resizing it with learned potentials"}, "ground_state": {"method": "r²SCAN", "program": "dft", "energy_above_hull_meV_per_atom": 0, "magnetic_order": "none"}, "notes_on_the_results": {"notes": ["The plasma frequency is 4.83 eV along b, 4.70 along a and 4.43 along c, with a root mean square of 4.65. On their own k-mesh, these sums have 0.51 states per eV and atom at the Fermi level.", "The resistivity times λ is 10.2 × 10⁻¹⁶ Ω m² along b, 10.5 along a and 13.6 along c, with a harmonic mean of 11.2."]}, "run_times": {"this_property": ["r²SCAN single point with band energies (9 atoms, 480 k-points, bands at 120 k-points): 50 s on 4 vCPUs (Intel Xeon).", "r²SCAN single point with band energies, 13 runs (9 atoms, 480 k-points): from 5 s (bands at 320 k-points) to 25 s (bands at 1,058 k-points) on 16 vCPUs, summing to 3.2 min.", "BoltzTraP2, band interpolation and Boltzmann transport, 4 runs (9 atoms, 5 bands): from 7 s (120 irreducible k-points) to 36 s (2,116 irreducible k-points) on 4 vCPUs (AMD EPYC), summing to 62 s.", "BoltzTraP2, band interpolation and Boltzmann transport (9 atoms, 5 bands, 5,751 irreducible k-points): 1.7 min on 32 vCPUs (Intel Xeon).", "Together these used 1.9 vCPU-hours."]}}